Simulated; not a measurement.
{"series": "Reactions with SiCl3 in the gas: abstraction, at a precursor's I", "what_changes": "the precursor, which may be a fragment of one or the product of its earlier exchanges, and may never have been made", "about": "These values are gathered from the members' own records, and the series may have further members that aren't given here. A pair of members is compared in the methods that have both. The methods disagree on it if two put it in opposite orders, each by more than any stated margin, and it's otherwise too close to tell if one is within that margin. Signs are counted likewise. A percentage is null where the mean size is within the margin. Agreement between methods doesn't show that they're right.", "quantities": [{"quantity": "the reaction's enthalpy at 298 K, in kJ/mol", "methods_and_checks": ["Single points in def2-TZVPD in PySCF, on ωB97X-D3(BJ) structures (or in a few cases ωB97X-V's) that the learned potential OrbMol-v2 proposed, with harmonic thermal terms. Each is one reaction of free molecules in the gas, which was listed by rule, and the pair may react faster in another way. Against measurements on small molecules, ωB97M-V missed three of our five marks. Its reaction enthalpies are off by 7 kJ/mol on average (8%) in 27 cases with no transition metal, which passed, and by 20 (24%) in 14 with one, which missed. Its 16 rates of abstraction are off threefold on average, which passed. Its 12 other rates are off twentyfold, and their changes between like cases by 106%, which missed. The worst are its only two of transition metals: Ti(NMe2)4 with NH3 is ten million times too slow, for no known reason, and Fe(CO)4 with H2, which changes spin, 20,000 times too fast. Its 20 activation energies are off by 7 kJ/mol (42%), which missed. In that order CCSD(T), which lacks that Ti case, is off by 6%, 16%, elevenfold, eightfold and 21%. Four more cases have no calculated rate. Nearly all the rates are of silanes and germanes, and none is of Mo, W, Ru, Rh or Ir, nor of an exchange between centres, a silylation, an addition to an oxo or a transfer of O."], "members": [{"member": "CuI + SiCl3 → Cu + SiCl3I", "note": "Its own record has doubts.", "ωB97M-V": -30.5, "PW6B95-D3(BJ)": -31.4, "PBE0-D3(BJ)": -32.3, "r²SCAN-D4": -16.6}, {"member": "HfI4 + SiCl3 → HfI3 + SiCl3I", "note": "Its own record has doubts.", "ωB97M-V": 34.6, "PW6B95-D3(BJ)": 55.8, "PBE0-D3(BJ)": 52.3, "r²SCAN-D4": 57.2}, {"member": "MoI4 + SiCl3 → MoI3 + SiCl3I (MoI4 as a triplet) (MoI3 as a quartet)", "note": "Its own record has doubts.", "ωB97M-V": -108.1, "PW6B95-D3(BJ)": -67.7, "PBE0-D3(BJ)": -73.1, "r²SCAN-D4": -54.3}, {"member": "MoO2I2 + SiCl3 → MoO2I + SiCl3I", "note": "Its own record has doubts.", "ωB97M-V": -43.8, "PW6B95-D3(BJ)": -17.4, "PBE0-D3(BJ)": -14.3, "r²SCAN-D4": 6.1}, {"member": "NbI5 + SiCl3 → NbI4 + SiCl3I", "ωB97M-V": -209.2, "PW6B95-D3(BJ)": -163.6, "PBE0-D3(BJ)": -167.4, "r²SCAN-D4": -152.4}, {"member": "SiH2I2 + SiCl3 → SiH2I + SiCl3I", "ωB97M-V": -2.6, "PW6B95-D3(BJ)": 1.2, "PBE0-D3(BJ)": 0.2, "r²SCAN-D4": 1.0}, {"member": "TaI5 + SiCl3 → TaI4 + SiCl3I", "note": "Its own record has doubts.", "ωB97M-V": -150.6, "PW6B95-D3(BJ)": -111.4, "PBE0-D3(BJ)": -116.5, "r²SCAN-D4": -108.7}, {"member": "TiI4 + SiCl3 → TiI3 + SiCl3I", "note": "Its own record has doubts.", "ωB97M-V": -112.5, "PBE0-D3(BJ)": -71.2, "r²SCAN-D4": -34.8}], "agreement": {"margin": 4.0, "all methods": {"on_each_member's_sign": {"agree": 6, "disagree": 1, "too_close_to_tell": 1}, "on_each_pair's_order": {"agree": 25, "disagree": 3}}, "PBE0-D3(BJ) against ωB97M-V": {"on_each_member's_sign": {"agree": 7, "disagree": 0, "too_close_to_tell": 1}, "on_each_pair's_order": {"agree": 26, "disagree": 1, "too_close_to_tell": 1}, "mean_difference": 25.0, "mean_absolute_difference_as_percent_of_the_mean_size": 29.5, "mean_absolute_difference_in_changes_between_members_as_percent_of_their_mean_size": 20.1}, "r²SCAN-D4 against ωB97M-V": {"on_each_member's_sign": {"agree": 6, "disagree": 1, "too_close_to_tell": 1}, "on_each_pair's_order": {"agree": 25, "disagree": 3}, "mean_difference": 40.0, "mean_absolute_difference_as_percent_of_the_mean_size": 46.3, "mean_absolute_difference_in_changes_between_members_as_percent_of_their_mean_size": 30.3}, "PW6B95-D3(BJ) against ωB97M-V": {"on_each_member's_sign": {"agree": 6, "disagree": 0, "too_close_to_tell": 1}, "on_each_pair's_order": {"agree": 20, "disagree": 1}, "mean_difference": 25.1, "mean_absolute_difference_as_percent_of_the_mean_size": 30.6, "mean_absolute_difference_in_changes_between_members_as_percent_of_their_mean_size": 20.9}}}, {"quantity": "the enthalpy of the fastest path's highest saddle over the free reactants at 298 K, in kJ/mol", "methods_and_checks": ["Single points in def2-TZVPD in PySCF, on ωB97X-D3(BJ) structures (or in a few cases ωB97X-V's) that the learned potential OrbMol-v2 proposed, with harmonic thermal terms. Each is one reaction of free molecules in the gas, which was listed by rule, and the pair may react faster in another way. Against measurements on small molecules, ωB97M-V missed three of our five marks. Its reaction enthalpies are off by 7 kJ/mol on average (8%) in 27 cases with no transition metal, which passed, and by 20 (24%) in 14 with one, which missed. Its 16 rates of abstraction are off threefold on average, which passed. Its 12 other rates are off twentyfold, and their changes between like cases by 106%, which missed. The worst are its only two of transition metals: Ti(NMe2)4 with NH3 is ten million times too slow, for no known reason, and Fe(CO)4 with H2, which changes spin, 20,000 times too fast. Its 20 activation energies are off by 7 kJ/mol (42%), which missed. In that order CCSD(T), which lacks that Ti case, is off by 6%, 16%, elevenfold, eightfold and 21%. Four more cases have no calculated rate. Nearly all the rates are of silanes and germanes, and none is of Mo, W, Ru, Rh or Ir, nor of an exchange between centres, a silylation, an addition to an oxo or a transfer of O."], "members": [{"member": "CuI + SiCl3 → Cu + SiCl3I", "note": "Its own record has doubts.", "ωB97M-V": -29.7, "PW6B95-D3(BJ)": -42.1, "PBE0-D3(BJ)": -41.5, "r²SCAN-D4": -51.2}, {"member": "HfI4 + SiCl3 → HfI3 + SiCl3I", "note": "Its own record has doubts.", "ωB97M-V": 22.4, "PW6B95-D3(BJ)": 12.3, "PBE0-D3(BJ)": 8.9, "r²SCAN-D4": 18.7}, {"member": "MoI4 + SiCl3 → MoI3 + SiCl3I (MoI4 as a triplet) (MoI3 as a quartet)", "note": "Its own record has doubts.", "ωB97M-V": -42.3, "PW6B95-D3(BJ)": -35.7, "PBE0-D3(BJ)": -29.8, "r²SCAN-D4": 1.4}, {"member": "SiH2I2 + SiCl3 → SiH2I + SiCl3I", "ωB97M-V": 16.1, "PW6B95-D3(BJ)": 4.4, "PBE0-D3(BJ)": -0.9, "r²SCAN-D4": -0.5}], "agreement": {"margin": 4.0, "all methods": {"on_each_member's_sign": {"agree": 2, "disagree": 0, "too_close_to_tell": 2}, "on_each_pair's_order": {"agree": 4, "disagree": 1, "too_close_to_tell": 1}}, "PW6B95-D3(BJ) against ωB97M-V": {"on_each_member's_sign": {"agree": 4, "disagree": 0}, "on_each_pair's_order": {"agree": 5, "disagree": 1}, "mean_difference": -6.9, "mean_absolute_difference_as_percent_of_the_mean_size": 36.9, "mean_absolute_difference_in_changes_between_members_as_percent_of_their_mean_size": 24.4}, "PBE0-D3(BJ) against ωB97M-V": {"on_each_member's_sign": {"agree": 3, "disagree": 0, "too_close_to_tell": 1}, "on_each_pair's_order": {"agree": 5, "disagree": 1}, "mean_difference": -7.45, "mean_absolute_difference_as_percent_of_the_mean_size": 49.6, "mean_absolute_difference_in_changes_between_members_as_percent_of_their_mean_size": 37.6}, "r²SCAN-D4 against ωB97M-V": {"on_each_member's_sign": {"agree": 2, "disagree": 0, "too_close_to_tell": 2}, "on_each_pair's_order": {"agree": 4, "disagree": 1, "too_close_to_tell": 1}, "mean_difference": 0.475, "mean_absolute_difference_as_percent_of_the_mean_size": 77.4, "mean_absolute_difference_in_changes_between_members_as_percent_of_their_mean_size": 86.9}}}]}